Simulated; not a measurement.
{"formula": "Gd3ScO6", "space_group": "R-3", "property": "orbital make-up of the electronic states", "method": {"name": "r²SCAN, with Löwdin's projections of the states", "program": "our DFT code", "known_error": "In our tests on 61 crystals, our DFT code and VASP agreed within 0.05 eV on a centre and 1 point on a share nine times in ten, but another choice of orbitals often changes a share by 10 to 60% of itself, and typically moves a centre by 0.1 eV, or by 0.3 for an early metal's d and 0.7 for a metal's p."}, "notes": ["Our DFT code projects the states on free atoms' orbitals, made orthogonal by Löwdin's method, and our own script averages over energy, so counts and shares are approximate.", "A shell's centre is the mean energy of the middle 80% of its filled states, over all its element's atoms, and its marks are the means around their 10% and 90% points. Its count includes its share of the bonds, so a formally empty shell has one too.", "What a shell has below the lowest energy that is counted, as in the 2s bands of N, O and F, is left out, so its count can be short.", "r²SCAN puts Gd's filled 4f states about 3 eV too high, and its empty ones too low.", "Energies are from the valence-band top, and states are counted down to −12 eV. A shell may have gaps between its marks, so its centre is a mean and needn't be a level. Weight in a distant band can pull a mark far out, and the centre too.", "The shares of the highest filled and the lowest empty state are means over any states that are degenerate with them. Those within 0.3 eV can differ, since a flatter band nearby can outweigh that state.", "The rest of the states lies in shells that aren't named, such as most elements' outer s, or in no orbital, as between the atoms. At the lowest empty state it is so large that the named shells are a poor description. Most metals' empty p shells aren't projected on, so their neighbours' counts and shares take in part of that weight.", "The d shells of Gd and Sc are wide enough to take in part of the neighbours' states, so their weight in the filled states can be too high.", "These states are calculated without spin–orbit coupling, which would split Gd 4f.", "The remaining notes are on the crystal's structure and ground state.", "The gap in r²SCAN is typically 20 to 30% too narrow, by our tests.", "r²SCAN can choose the wrong magnetic order, or give one to a crystal that really has none."], "values": {"filled_shells": {"Gd 5d": {"electrons_per_atom": 1.2, "centre_eV": -2.03, "lower_mark_eV": -2.9, "upper_mark_eV": -0.8}, "Gd 4f": {"electrons_per_atom": 7.1, "centre_eV": -1.83, "lower_mark_eV": -2.3, "upper_mark_eV": -1.1}, "Sc 3d": {"electrons_per_atom": 1.2, "centre_eV": -2.05, "lower_mark_eV": -2.9, "upper_mark_eV": -1.0}, "O 2p": {"electrons_per_atom": 4.9, "centre_eV": -1.52, "lower_mark_eV": -2.8, "upper_mark_eV": -0.3}}, "shares_within_0.3_eV_of_the_valence_band_top_percent": {"O 2p": 84, "Gd 4f": 11, "Gd 5d": 2, "the rest": 3}, "shares_within_0.3_eV_of_the_conduction_band_bottom_percent": {"Gd 4f": 49, "Gd 5d": 19, "Sc 3d": 16, "O 2p": 3, "the rest": 13}, "shares_of_the_highest_filled_state_percent": {"O 2p": 85, "Gd 4f": 11, "Gd 5d": 1, "Sc 3d": 1, "the rest": 3}, "shares_of_the_lowest_empty_state_percent": {"Gd 4f": 33, "Sc 3d": 8, "Gd 5d": 4, "O 2p": 2, "the rest": 53}}, "structure": {"cell": {"a": 9.583, "c": 11.068}, "sites": [["Gd", "18f", 0.0409, 0.267, 0.2056], ["Sc", "3a", 0, 0, 0], ["Sc", "3b", 0, 0, 0.5], ["O", "18f", 0.0276, 0.1845, 0.8814], ["O", "18f", 0.0281, 0.2074, 0.404]], "relaxed_in": "r²SCAN", "starting_structure": "a guess, made by putting other elements into another crystal's structure, and relaxing or resizing it with learned potentials"}, "ground_state": {"method": "r²SCAN", "program": "our DFT code", "energy_above_hull_meV_per_atom": 0, "magnetic_order": "antiferromagnetic"}, "run_times": {"this_property": ["Our DFT code, r²SCAN single point with density of states (20 atoms, 4×4×4 k-mesh, 9×9×9 k-mesh for the density of states, spin-polarised): 3.9 min on 16 vCPUs (Intel Xeon)."]}}